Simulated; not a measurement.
{"film": "amorphous In–Zn oxide (In:Zn = 1:1)", "defect": "an oxygen vacancy", "series": "Oxygen vacancies in amorphous In–Zn oxide (In:Zn = 1:1), from site to site", "method": "Plane-wave PAW DFT in our DFT code, at the one k-point (¼, ¼, ¼) and at the film's own fixed lattice. r²SCAN found the structures, with the middle of a smooth cutoff at 330 eV in the searches and then at 540 eV. HSE06, DD-PBE0 and HISS are single points at those structures, at 510 eV. DD-PBE0 has 1/ε∞ = 0.248 of exact exchange, by the film's calculated ε∞, and HISS is a double range-separated hybrid. An even number of electrons was relaxed without spin, and then tested for a lower magnetic state in r²SCAN, but in the hybrids only at saddles with a narrow gap. \"HSE06, relaxed\" is no single point, but has each structure converged again in HSE06. At each charge DFT relaxed starting structures about the site, and for a full shell that stayed there a learned potential proposed more. The lowest form at the site was taken, which needn't be the lowest in the cell. Where hops were searched, it then settled, step by step, into any lower minimum that it reaches with its electrons kept, either over less than 0.2 eV or, if that minimum is no hop away, by a way no higher than its lowest hop. Values are for the settled form unless they say otherwise. A vacancy lies at that O site of the perfect film which is left over when all O are matched to those by the least movement, so it can move while trapped electrons stay on some of the same metals. An ionised one often settles at another site, and its main level then includes that move. Annealing, which wasn't done, would let an ionised one find lower sites and the glass close up further about it, and so raise its levels. A hop moves an O or H by over 1.5 Å to another site, or changes what an H is bonded to. It keeps any trapped electrons at every minimum and saddle on its way, and in r²SCAN has a barrier back of at least 0.15 eV. Its barrier is r²SCAN's highest saddle over the start, with no zero-point energy or correction for images. Where it has several, those within 0.1 eV of that one were tested too, and some lower ones, as where its prefactor is large. Its rate adds the waiting time over any of them that lengthens the wait by a quarter or more in some method. An untested one may still be the slowest. A rate is along that one way, and counts no time in any minimum but the start. A hop's end may fall further. A single hop may be undone, so these aren't the activation energies of diffusion. Climbing-image nudged elastic bands (NEBs) ran towards the likeliest neighbouring minima. A saddle was sought at each hump, and any that converged was relaxed down both sides, until saddles, or NEBs with no hump, joined the two ends, or a few rounds had run. The lowest hops found are given, with each sort of end in turn. Rates are from harmonic transition-state theory with quantum modes and no thermal expansion, times Skodje and Truhlar's tunnelling factor for a parabolic barrier. A prefactor is one saddle's rate divided by exp(−barrier/kT), so it includes the zero-point energy, which the barrier leaves out. Every method's rate has r²SCAN's prefactor, in which any other mode within 15 cm⁻¹ of zero counts as 15. The modes are the whole cell's, at the lower cutoff. Structures and charges are r²SCAN's. In, Ga and Zn count as bonded to O within 2.65, 2.35 and 2.5 Å, and to H within 2.45, 2.2 and 2.25. A bond to O is broken or made if it passes that by 0.15 Å on both sides. Coordinates are in Å from the O, the vacant site, the H or the middle of two H.", "film's_making": "The film is modelled by 7 cubic, periodic and stoichiometric cells of 162 atoms, with no surface and no hydrogen of their own. A learned potential cooled each from a melt, at 10 K/ps from 1,900 to 700 K, at no pressure. 5 more of this film's cells were dropped for beginning to crystallise. r²SCAN relaxed the cells to zero pressure, though a cube keeps a shear stress of about 1 GPa, and aged them: it put a vacancy (neutral, and +2) or a proton at each O, or a hydride beside each metal atom, relaxed, undid that and relaxed again, and kept any form that was over 0.04 eV lower with no O–O or metal–metal bond. A wider search can still find lower ones. A sputtered or ALD film isn't made so, and its structure may differ.", "known_errors": "At 34 sites r²SCAN's search was repeated with twice the effort and another seed. Of their 50 lowest barriers, 37 stayed within 0.05 eV. The rest moved by a median of 24%, and three several-fold, mostly as the defect began in another form. At the full cutoff and with opposite finite differences, 12 hops' r²SCAN prefactors moved by 0.08 of a decade (root mean square; 20%), but the harmonic approximation itself wasn't tested. Converged again in cells eight times as large, in r²SCAN at the lower cutoff, 61 barriers moved by 0.10 eV (root mean square; 12% of their mean), and most where the defect rearranges the film widely. Nine more had saddles whose filled level lay over r²SCAN's conduction edge or within 0.3 eV of it, and at least four of those ionised. Even with their electrons kept at the defect, the nine fell by 25% on average (17% in HSE06 at those structures), and two by over 75%. At the same structures, 31 r²SCAN barriers differed in VASP by 0.05 eV (root mean square; 6%). Against the RPA at the same structures, 36 barriers of defects with H were on average 12% lower in r²SCAN, and 7 to 8% in HSE06 and DD-PBE0, while HISS's scattered by 12%. For 24 of bare vacancies, the root mean square difference was 5% in HSE06 and DD-PBE0, 10% in r²SCAN and 14% in HISS. ", "lab_check": "We found no measured barrier or rate that is known to be this defect's, so these values are unchecked. Models of films' anneals and transistors' drift that were built on like calculations have missed their tests against measurements.", "cell": {"atoms": "In36 Zn36 O90", "side_Å": 12.81, "film's_density_g/cm³": 6.32}, "site": "cell 7, site 151 (InZn3), an O that was chosen at random, apart from its cell's others", "charges": [{"charge": "+2", "start": {"vacant_O_site_in_the_perfect_film,_which_isn't_the_chosen_one": {"its_metals_(and_how_many_O_each_has)": "Zn at 1.96 Å (4 O), Zn at 1.99 Å (4 O), In at 2.21 Å (7 O), In at 2.33 Å (5 O)", "Bader_charge_e": -1.29, "electron's_potential_energy_over_the_mean_at_O_eV": 0.28}}, "search": "21 relaxations at neighbouring places, 75 NEBs and 78 saddles", "hops": [{"hop": "the vacancy moves", "saddles_on_the_way": 1, "film's_change": {"furthest_move": "O by 2.32 Å", "move_over_0.5_Å": "4 O, 3 Zn and 2 In", "bonds_broken": "5 In–O and 2 Zn–O", "bonds_made": "1 In–O and 3 Zn–O"}, "saddle": {"its_unstable_mode_moves_most": "O", "moving_O's_metals": "Zn at 1.86 Å (4 O), Zn at 1.88 Å (4 O), Zn at 1.95 Å (4 O)", "atoms_within_3.5_Å_of_the_moving_O_xyz": "O 0.00 0.00 0.00; Zn -1.65 -0.40 -0.76; Zn 1.47 0.91 -0.72; Zn 1.02 -1.09 1.26; O 2.08 0.76 1.19; O -0.67 -1.81 1.91; In 0.45 1.66 2.16; O -1.41 0.91 -2.49; O -1.93 -2.38 -0.86; O -3.14 0.81 -0.23; O 1.19 2.85 -1.27; O 2.58 0.44 -2.26; Zn -0.60 2.70 -2.13", "imaginary_wavenumber_cm⁻¹": 115}, "end": {"metals_about_the_emptied_site": "InZn3"}, "end_over_the_start_eV": {"r²SCAN": -0.91, "HSE06": -0.91, "DD-PBE0": -0.91, "HISS": -0.86, "HSE06, relaxed": -0.94}, "barrier_eV": {"r²SCAN": 0.54, "HSE06": 0.62, "DD-PBE0": 0.62, "HISS": 0.72, "HSE06, relaxed": 0.56}, "barrier's_range_across_methods": {"eV": 0.18, "percent_of_their_mean": 29}, "zero-point_change_eV": -0.04, "rates": {"100 °C": {"prefactor_THz": 470.0, "log10_of_the_rate_per_second": {"r²SCAN": 7.4, "HSE06": 6.3, "DD-PBE0": 6.3, "HISS": 5.0, "HSE06, relaxed": 7.1}, "range_in_decades": 2.4}, "250 °C": {"prefactor_THz": 430.0, "log10_of_the_rate_per_second": {"r²SCAN": 9.5, "HSE06": 8.6, "DD-PBE0": 8.7, "HISS": 7.7, "HSE06, relaxed": 9.2}, "range_in_decades": 1.7}, "400 °C": {"prefactor_THz": 420.0, "log10_of_the_rate_per_second": {"r²SCAN": 10.6, "HSE06": 10.0, "DD-PBE0": 10.0, "HISS": 9.3, "HSE06, relaxed": 10.4}, "range_in_decades": 1.3}}}, {"hop": "the vacancy moves", "saddles_on_the_way": 1, "film's_change": {"furthest_move": "O by 2.01 Å", "move_over_0.5_Å": "3 O and 1 Zn", "bonds_broken": "3 In–O and 1 Zn–O", "bonds_made": "1 Zn–O"}, "saddle": {"its_unstable_mode_moves_most": "O", "moving_O's_metals": "Zn at 1.87 Å (3 O), In at 2.06 Å (6 O), In at 2.36 Å (6 O), Zn at 2.46 Å (4 O)", "atoms_within_3.5_Å_of_the_moving_O_xyz": "O 0.00 0.00 0.00; Zn -1.33 -0.49 -1.21; In 0.69 -1.23 1.51; In 2.08 1.00 -0.46; Zn -0.56 2.17 1.01; O 0.45 2.44 -0.58; O 2.02 0.78 1.59; O 0.71 -2.92 -0.02; O -1.27 -2.24 1.82; O -1.69 0.74 -2.62; In 0.06 2.03 -2.60; O -2.01 -2.23 -1.39; Zn -1.31 -3.22 0.13", "imaginary_wavenumber_cm⁻¹": 98}, "end": {"metals_about_the_emptied_site": "In3Zn"}, "end_over_the_start_eV": {"r²SCAN": 0.38, "HSE06": 0.41, "DD-PBE0": 0.41, "HISS": 0.45, "HSE06, relaxed": 0.39}, "barrier_eV": {"r²SCAN": 0.62, "HSE06": 0.61, "DD-PBE0": 0.61, "HISS": 0.62, "HSE06, relaxed": 0.61}, "barrier's_range_across_methods": {"eV": 0.01, "percent_of_their_mean": 2}, "zero-point_change_eV": -0.01, "rates": {"100 °C": {"prefactor_THz": 62.0, "log10_of_the_rate_per_second": {"r²SCAN": 5.5, "HSE06": 5.5, "DD-PBE0": 5.5, "HISS": 5.4, "HSE06, relaxed": 5.6}, "range_in_decades": 0.2}, "250 °C": {"prefactor_THz": 67.0, "log10_of_the_rate_per_second": {"r²SCAN": 7.9, "HSE06": 7.9, "DD-PBE0": 7.9, "HISS": 7.9, "HSE06, relaxed": 8.0}, "range_in_decades": 0.1}, "400 °C": {"prefactor_THz": 69.0, "log10_of_the_rate_per_second": {"r²SCAN": 9.2, "HSE06": 9.3, "DD-PBE0": 9.3, "HISS": 9.2, "HSE06, relaxed": 9.3}, "range_in_decades": 0.1}}}, {"hop": "the vacancy moves", "saddles_on_the_way": 1, "at_the_highest": "a rearrangement on the way", "film's_change": {"furthest_move": "O by 2.23 Å", "move_over_0.5_Å": "3 O, 3 Zn and 1 In", "bonds_broken": "2 In–O and 5 Zn–O", "bonds_made": "3 Zn–O"}, "saddle": {"its_unstable_mode_moves_most": "O", "moving_O's_metals": "Zn at 1.97 Å (5 O), In at 2.09 Å (6 O), In at 2.11 Å (6 O)", "atoms_within_3.5_Å_of_the_moving_O_xyz": "O 0.00 0.00 0.00; Zn -0.09 -1.65 -1.07; In -1.67 0.22 1.24; In 2.09 0.29 0.06; Zn 0.22 1.02 -2.46; O 1.95 -1.61 -1.20; O -0.71 -0.65 -2.68; O 1.70 0.79 2.18; O -2.07 -2.02 0.24; O -2.64 1.24 -0.38; Zn -0.68 -2.31 1.72; Zn -2.36 0.21 -1.97; O 2.09 0.90 -2.08; O -1.29 1.99 2.24; Zn 0.59 2.39 2.39", "imaginary_wavenumber_cm⁻¹": 77}, "end": {"metals_about_the_emptied_site": "InZn2"}, "end_over_the_start_eV": {"r²SCAN": 0.24, "HSE06": 0.29, "DD-PBE0": 0.29, "HISS": 0.29, "HSE06, relaxed": 0.28}, "barrier_eV": {"r²SCAN": 0.71, "HSE06": 0.76, "DD-PBE0": 0.76, "HISS": 0.88, "HSE06, relaxed": 0.76}, "barrier's_range_across_methods": {"eV": 0.17, "percent_of_their_mean": 22}, "zero-point_change_eV": -0.03, "rates": {"100 °C": {"prefactor_THz": 7.1, "log10_of_the_rate_per_second": {"r²SCAN": 3.3, "HSE06": 2.5, "DD-PBE0": 2.5, "HISS": 0.9, "HSE06, relaxed": 2.6}, "range_in_decades": 2.3}, "250 °C": {"prefactor_THz": 6.4, "log10_of_the_rate_per_second": {"r²SCAN": 6.0, "HSE06": 5.5, "DD-PBE0": 5.4, "HISS": 4.3, "HSE06, relaxed": 5.5}, "range_in_decades": 1.7}, "400 °C": {"prefactor_THz": 6.1, "log10_of_the_rate_per_second": {"r²SCAN": 7.5, "HSE06": 7.1, "DD-PBE0": 7.1, "HISS": 6.2, "HSE06, relaxed": 7.1}, "range_in_decades": 1.3}}}]}, {"charge": "0", "start": {"vacant_O_site_in_the_perfect_film": {"its_metals_(and_how_many_O_each_has)": "Zn at 1.99 Å (4 O), Zn at 2.00 Å (4 O), In at 2.06 Å (5 O), Zn at 2.10 Å (4 O)", "Bader_charge_e": -1.27, "electron's_potential_energy_over_the_mean_at_O_eV": -0.31}, "trapped_electrons": {"of_the_highest_filled_level": "In with 3 O has 20% (and gains 0.78 e), Zn with 3 O has 8% (and gains 0.19 e), Zn with 3 O has 8% (and gains 0.21 e)", "closest_of_those_metals": "In–Zn at 2.71 Å, against 3.05 in the perfect film"}}, "search": "14 relaxations at neighbouring places, 22 NEBs and 24 saddles", "ionising": "It can give electrons to the conduction band. In r²SCAN the lowest such way found has its top 0.46 eV over the start. That is only an upper bound, and has no rate, since the band lies well over its true edge at this k-point. That way is lower than any hop that was found at this charge, so in r²SCAN it would probably ionise first.", "hops": [{"hop": "the vacancy moves", "saddles_on_the_way": 3, "at_the_highest": "a rearrangement on the way", "film's_change": {"furthest_move": "O by 2.53 Å", "move_over_0.5_Å": "4 O, 2 Zn and 2 In", "bonds_broken": "2 In–O and 3 Zn–O", "bonds_made": "4 In–O and 3 Zn–O"}, "saddle": {"its_unstable_mode_moves_most": "O", "moving_O's_metals": "Zn at 1.92 Å (3 O), Zn at 1.95 Å (4 O), In at 2.06 Å (5 O)", "atoms_within_3.5_Å_of_the_moving_O_xyz": "O 0.00 0.00 0.00; Zn 0.28 -1.05 -1.59; Zn -0.75 1.76 0.38; In 0.35 -0.80 1.87; Zn 1.96 1.43 -0.75; O -0.15 1.31 2.31; O 0.11 0.49 -2.80; O 0.56 2.78 -0.63; O 1.28 -2.56 1.05; O -0.76 -2.68 -1.36; In 2.94 -1.37 -0.35; O -1.47 -1.32 2.83; In -3.37 -0.88 -0.07", "imaginary_wavenumber_cm⁻¹": 181}, "end": {"trapped_electrons": {"of_the_highest_filled_level": "In with 4 O has 26% (and gains 0.76 e)"}, "metals_about_the_emptied_site": "In2Zn2"}, "end_over_the_start_eV": {"r²SCAN": 0.72, "HSE06": 0.75, "DD-PBE0": 0.77, "HISS": 0.75, "HSE06, relaxed": 0.75}, "barrier_eV": {"r²SCAN": 1.58, "HSE06": 1.66, "DD-PBE0": 1.67, "HISS": 1.77, "HSE06, relaxed": 1.65}, "barrier's_range_across_methods": {"eV": 0.19, "percent_of_their_mean": 11}, "zero-point_change_eV": 0.0, "rates": {"100 °C": {"prefactor_THz": 19.0, "log10_of_the_rate_per_second": {"HSE06": -9.1, "DD-PBE0": -9.2, "HISS": -10.6, "HSE06, relaxed": -9.0}, "range_in_decades": 1.6}, "250 °C": {"prefactor_THz": 20.0, "log10_of_the_rate_per_second": {"HSE06": -2.6, "DD-PBE0": -2.7, "HISS": -3.7, "HSE06, relaxed": -2.6}, "range_in_decades": 1.1}, "400 °C": {"prefactor_THz": 21.0, "log10_of_the_rate_per_second": {"HSE06": 0.9, "DD-PBE0": 0.9, "HISS": 0.1, "HSE06, relaxed": 1.0}, "range_in_decades": 0.9}}, "notes": ["At the saddle, in r²SCAN, the highest filled level lies over the conduction edge or within 0.3 eV of it, so in a larger cell the band may take its electrons.", "At the end, in r²SCAN and HSE06, the highest filled level lies over the conduction edge or within 0.3 eV of it, so in a larger cell the band may take its electrons."]}]}], "note_on_the_runs": "A run of rough relaxations has up to four, with the time of all and the steps of the longest.", "run_times": ["rough r²SCAN relaxations of a search, in our DFT code, 8 runs (161 atoms): 72 to 432 s each on 8 vCPUs (AMD EPYC).", "rough r²SCAN bands, with their saddles and descents, in our DFT code, 97 runs (161 atoms): 99 to 2,893 s each on 8 vCPUs (AMD EPYC, Intel Xeon).", "rough r²SCAN relaxations of a search, in our DFT code, 4 runs (161 atoms): 146 to 717 s each on 4 vCPUs (AMD EPYC, Intel Xeon).", "r²SCAN saddle search and single point, in our DFT code, 6 runs (161 atoms): 269 to 687 s each on 8 vCPUs (AMD EPYC, Intel Xeon).", "single points in HSE06, DD-PBE0, HISS, with the search for lower states, in our DFT code, 8 runs (161 atoms): 35 to 90 s each on one H100.", "HSE06 saddle search and single point, in our DFT code, 4 runs (161 atoms): 27 to 41 s each on one H100.", "r²SCAN relaxation and single point, in our DFT code, 4 runs (161 atoms): 333 to 582 s each on 8 vCPUs (AMD EPYC, Intel Xeon).", "HSE06 relaxation and single point, in our DFT code, 4 runs (161 atoms): 21 to 32 s each on one H100.", "the whole cell's rough r²SCAN force constants, by finite differences, in our DFT code, 5 runs (161 atoms): 158 to 184 s each on one H100.", "the whole cell's rough r²SCAN force constants, by finite differences, in our DFT code (161 atoms): 137 s on one H200."]}